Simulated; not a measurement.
{"material": "Fm-3m TaC(100) on P2₁/c Ba₃As₁₄(001)", "family": "metals on semiconductors and insulators", "design": {"substrate": "Ba3As14", "film": "TaC", "fit": 1}, "method": "One abrupt interface between two stoichiometric slabs in vacuum, at 0 K, with the film strained to the substrate. Indices are on the axes of each space group's standard setting. Each crystal was relaxed beforehand in r²SCAN+rVV10 in VASP. The learned potential PET-MAD ranked its faces and endings, and with D3 chose the arrangement, and but for magnetic metals and some other magnets set the film's thinning and inner displacements and each slab's far face, which DFT holds as they are. r²SCAN+rVV10 in our DFT code (PAW, 480 eV, dipole correction) relaxed up to 6 Å on each side of the interface, and the same atoms of each slab alone, for up to three pairs of endings. The values are those of the pair with the highest work of separation less the cost of its two cuts, which is the potential's less what the bare slabs gain in DFT. Band edges are those of the unstrained bulk crystals in HSE06, plus any spin–orbit shift from r²SCAN in VASP, lined up by the atoms' potentials in each slab's middle, and followed to the interface along any field there.", "check_against_measurements": {"summary": "The barriers were compared with published measurements on 249 pairs, whatever face was measured and with a pair's two barriers related by its measured gap, and were 0.45 eV off for electrons and 0.53 for holes (root mean square), with the largest misses on wide gaps. Their differences between two substrates under one metal beat predicting none, though for electrons only narrowly without the gaps of over 5 eV, but those between two metals on one substrate didn't: they were 0.44 eV off against 0.38, though 70% of those measured at 0.2 eV or more had the right sign. The works were compared with those of 62 pairs, mostly from liquid drops on ceramics or glass and then raised by 28% (the median by which the solid metals' calculated surface energies exceed their liquids' measured surface tensions), and were 0.76 J/m² too high on average, most of all on nitrides, SiC and diamond, and their differences were worse than predicting none (1.04 against 0.54 J/m²). The dipole is unchecked. Where two metals' barriers were calculated to differ by 0.65 eV or more, the measured difference was typically a third of that, so a ranking of metals is the calculation's, and may not hold in real contacts. The 25 electron barriers that were calculated at 0.6 eV or less, with 1.5 eV or more for holes, were 0.5 eV too low on average. About a fifth of the library was added after this comparison: most of its magnets, ordered alloys and semimetals, every crystal of over 24 atoms, and those with Pr, Nd or a noble gas. Eleven electron barriers with those metals, seven of them Cr's, were then 0.77 eV off, or 0.43 without Cr on BN, which was 2.2 eV too low. Three more were stopped unfinished.", "properties": {"electron barrier": {"bar": "missed, with an error in a change of substrate of 0.63 eV, against a bar of 0.40 and 1.31 for predicting no change", "least_change_taken_as_resolved": "0.65 eV"}, "hole barrier": {"bar": "missed, with an error in a change of substrate of 0.80 eV, against a bar of 0.40 and 1.71 for predicting no change", "least_change_taken_as_resolved": "0.8 eV"}}, "failed": {"a barrier's change between two metals on one substrate": "an error of 0.44 eV, against a bar of 0.40 and 0.38 for predicting no change", "work of separation": "an error in a change of 1.04 J/m², against a bar of 0.45 and 0.54 for predicting no change"}}, "warnings": ["Only those faces of Ba₃As₁₄ that have small cells were tried, so it may have one of lower energy.", "Nothing tests how far the two crystals would react in time, or whether this interface could be grown. Other faces, endings or oxygen contents can give very different values."], "caution": "Some of these results are doubtful; see the notes after them.", "substrate": {"formula": "Ba3As14", "space_group": "P2_1/c", "lattice_lengths_A": [6.878, 13.681, 12.175], "face": "(001)", "cells_in_the_ending": 1, "outer_planes_before_relaxing": "As₂, As₂ at 0.5 Å, As at 1.5 Å, BaAs at 2.4 Å (the cut goes through a plane of BaAs₃, and leaves it partly filled, with As₂)", "on_the_relaxed_bare_face": "each element's outermost atom lies at a depth of 0.0 Å for As and 2.5 Å for Ba", "hse06_gap_eV": 1.76, "r2scan_rvv10_gap_without_spin_orbit_coupling_eV": 1.4, "spin_orbit_coupling_included": true, "bare_ionisation_energy_eV": 6.02, "bare_electron_affinity_eV": 4.26}, "film": {"formula": "TaC", "space_group": "Fm-3m", "lattice_lengths_A": [4.455, 4.455, 4.455], "face": "(100)", "cells_in_the_ending": 1, "outer_planes_before_relaxing": "TaC, TaC at 2.2 Å", "on_the_relaxed_bare_face": "each element's outermost atom lies at a depth of 0.0 Å for C and 0.2 Å for Ta", "note": "The lattice lengths are the unstrained crystal's, and the bare levels the strained film's.", "bare_work_function_eV": 3.52}, "fit": "10 cells of TaC(100) on 1 of Ba₃As₁₄(001), with [01-3] along [100], in 94.1 Å² and 205 atoms; the film is strained by −2.4% and −2.9% in the plane and +0.8% along its normal", "values": {"electron_barrier_eV": 0.99, "hole_barrier_eV": 0.77, "work_of_separation_J_per_m2": 0.69, "shortest_distance_across_A": 2.7, "interface_dipole_eV": -1.73}, "standard_errors": {}, "definitions": {"electron_barrier_eV": "The substrate's conduction edge less the Fermi level.", "hole_barrier_eV": "The Fermi level less the substrate's valence edge.", "work_of_separation_J_per_m2": "The energy to part the interface into two relaxed slabs, with the film still strained.", "shortest_distance_across_A": "The shortest distance between an atom of the substrate and one of the film.", "interface_dipole_eV": "How far joining raises the film's levels against the substrate's, from where a common vacuum level puts them."}, "search": ["the learned potential PET-MAD, with D3's dispersion, relaxed 32 placings, and has a work of separation of 0.66 J/m² for this one", "Ba₃As₁₄ ends, before relaxing and in one cell of its face, in As₂, As₂ at 0.5 Å, As at 1.5 Å, BaAs at 2.4 Å (the cut goes through a plane of BaAs₃, and leaves it partly filled, with As₂)", "TaC ends, before relaxing and in one cell of its face, in TaC, TaC at 2.2 Å"], "other_endings": [], "bonding": "shortest distance across 2.70 Å (Ta–As, the film's atom first); contacts within 1.17 times their covalent radii and 0.7 Å of both atoms' shortest: Ta–As 4.3 per nm² at 2.70–2.90 Å", "structure": {"cell_A": [[6.878, 0.0, 0.0], [0.0, 13.681, 0.0], [0.0, 0.0, 56.0]], "symbols": "As As As As As Ba As As Ba As As Ba As As As As As As As As As As Ba As As Ba As As Ba As As As As As As As As As As Ba As As Ba As As Ba As As As As As As As As As As Ba As As Ba As As Ba As As As As As As As As As As Ba As As Ba As As Ba As As As As As Ta C Ta C Ta C Ta C Ta C Ta C Ta C Ta C Ta C Ta C Ta C Ta C Ta C Ta C Ta C Ta C Ta C Ta C Ta C Ta C Ta C Ta C Ta C Ta C Ta C Ta C Ta C Ta C Ta C Ta C Ta C Ta C Ta C Ta C Ta C Ta C Ta C Ta C Ta C Ta C Ta C Ta C Ta C Ta C Ta C Ta C Ta C Ta C Ta C Ta C Ta C Ta C Ta C Ta C Ta C Ta C Ta C Ta C Ta C Ta C", "substrate_atoms": 85, "positions_from_the_learned_potential_A": [[4.5, 4.13, 7.61], [2.94, 2.39, 7.36], [6.38, 0.87, 7.97], [4.13, 0.27, 7.69], [6.06, 3.02, 9.06], [2.2, 4.53, 9.93], [2.97, 1.21, 9.65], [4.57, 2.4, 10.93], [0.15, 0.08, 11.1], [2.19, 11.07, 11.4], [3.77, 12.56, 12.38], [4.75, 9.08, 12.72], [0.85, 3.05, 12.51], [6.14, 4.86, 12.54], [2.92, 6.11, 12.9], [0.65, 6.89, 12.98], [0.81, 10.69, 13.36], [2.56, 3.9, 13.97], [2.63, 0.05, 14.3], [0.4, 12.86, 14.4], [4.06, 11.73, 14.78], [2.52, 9.88, 14.85], [5.49, 2.14, 14.89], [6.44, 5.76, 14.89], [1.14, 4.29, 15.91], [3.39, 6.84, 16.17], [5.64, 9.39, 16.43], [0.34, 7.92, 17.45], [1.29, 11.55, 17.46], [4.27, 3.81, 17.49], [2.72, 1.95, 17.57], [6.39, 0.82, 17.94], [4.15, 13.63, 18.04], [4.25, 9.83, 18.39], [5.99, 2.99, 18.99], [6.09, 6.79, 19.34], [3.85, 7.66, 19.44], [0.64, 8.79, 19.81], [5.97, 10.65, 19.89], [2.07, 4.7, 19.92], [3.02, 1.08, 19.93], [4.59, 2.55, 20.95], [6.85, 0.0, 21.21], [2.22, 11.13, 21.47], [3.8, 12.6, 22.48], [4.74, 8.98, 22.49], [0.84, 3.04, 22.53], [6.18, 4.89, 22.6], [2.96, 6.02, 22.97], [0.73, 6.89, 23.08], [0.82, 10.69, 23.42], [2.57, 3.85, 24.02], [2.67, 0.05, 24.37], [0.43, 12.86, 24.47], [4.09, 11.73, 24.84], [2.55, 9.88, 24.92], [5.53, 2.14, 24.95], [6.47, 5.76, 24.96], [1.17, 4.29, 25.98], [3.42, 6.84, 26.24], [5.68, 9.39, 26.5], [0.37, 7.92, 27.52], [1.32, 11.55, 27.52], [4.3, 3.81, 27.56], [2.75, 1.95, 27.63], [6.42, 0.82, 28.01], [4.14, 13.68, 28.27], [4.24, 9.81, 28.42], [6.04, 3.02, 29.03], [6.13, 6.82, 29.43], [3.85, 7.59, 29.44], [0.64, 8.85, 29.88], [5.96, 10.7, 29.86], [2.05, 4.64, 29.66], [3.06, 1.24, 30.13], [4.69, 2.74, 31.04], [6.74, 0.02, 31.28], [2.16, 11.25, 31.39], [3.87, 12.56, 32.44], [4.63, 9.07, 32.26], [0.72, 10.68, 33.34], [2.86, 13.42, 34.54], [0.52, 12.83, 34.5], [4.06, 11.29, 34.68], [2.38, 9.52, 34.62], [6.75, 3.63, 48.38], [0.56, 5.68, 48.64], [4.69, 4.31, 46.23], [6.75, 3.63, 46.31], [6.75, 3.63, 44.04], [6.06, 1.58, 44.04], [4.69, 4.31, 41.75], [6.75, 3.63, 41.83], [6.75, 3.63, 39.63], [4.68, 4.31, 39.52], [4.69, 4.32, 37.46], [6.75, 3.64, 37.21], [1.25, 0.89, 48.38], [1.94, 2.94, 48.64], [6.06, 1.58, 46.23], [1.25, 0.89, 46.31], [1.25, 0.89, 44.04], [0.56, 12.52, 44.04], [6.06, 1.57, 41.75], [1.25, 0.89, 41.82], [1.25, 0.86, 39.6], [6.06, 1.58, 39.52], [6.06, 1.59, 37.45], [1.25, 0.92, 37.21], [4.0, 2.26, 48.38], [4.69, 4.31, 48.64], [1.93, 2.94, 46.23], [4.0, 2.26, 46.31], [4.0, 2.26, 44.04], [3.31, 0.21, 44.04], [1.94, 2.94, 41.75], [4.0, 2.26, 41.83], [3.99, 2.25, 39.61], [1.93, 2.94, 39.53], [1.93, 2.95, 37.46], [4.0, 2.28, 37.21], [6.75, 10.47, 48.38], [0.56, 12.52, 48.64], [4.69, 11.15, 46.23], [6.75, 10.47, 46.31], [6.75, 10.47, 44.04], [6.06, 8.42, 44.04], [4.68, 11.16, 41.75], [6.75, 10.47, 41.82], [6.77, 10.49, 39.58], [4.68, 11.15, 39.53], [4.71, 11.16, 37.42], [6.75, 10.46, 37.2], [2.63, 11.83, 48.38], [3.31, 0.21, 48.64], [0.56, 12.52, 46.23], [2.62, 11.84, 46.31], [2.62, 11.84, 44.04], [1.94, 9.79, 44.04], [0.56, 12.52, 41.75], [2.62, 11.84, 41.83], [2.6, 11.83, 39.6], [0.55, 12.53, 39.49], [0.55, 12.54, 37.28], [2.62, 11.84, 37.3], [5.38, 13.2, 48.38], [6.06, 1.57, 48.64], [3.31, 0.21, 46.23], [5.37, 13.21, 46.31], [5.37, 13.21, 44.04], [4.69, 11.15, 44.04], [3.31, 0.21, 41.75], [5.37, 13.21, 41.82], [5.38, 13.19, 39.59], [3.31, 0.2, 39.51], [3.32, 0.23, 37.39], [5.36, 13.22, 37.23], [1.25, 7.73, 48.38], [1.94, 9.78, 48.64], [6.06, 8.42, 46.23], [1.25, 7.73, 46.31], [1.25, 7.73, 44.04], [0.56, 5.68, 44.04], [6.06, 8.42, 41.75], [1.24, 7.74, 41.83], [1.26, 7.76, 39.62], [6.05, 8.42, 39.53], [6.06, 8.41, 37.47], [1.25, 7.71, 37.22], [4.0, 9.1, 48.38], [4.69, 11.15, 48.64], [1.93, 9.78, 46.23], [4.0, 9.1, 46.31], [4.0, 9.1, 44.04], [3.31, 7.05, 44.04], [1.93, 9.79, 41.76], [3.99, 9.1, 41.83], [3.97, 9.12, 39.61], [1.93, 9.79, 39.5], [1.93, 9.77, 37.3], [4.02, 9.09, 37.24], [2.63, 4.99, 48.38], [3.31, 7.05, 48.64], [0.56, 5.68, 46.23], [2.62, 5.0, 46.31], [2.62, 5.0, 44.04], [1.94, 2.94, 44.04], [0.56, 5.68, 41.75], [2.62, 5.0, 41.83], [2.62, 5.0, 39.63], [0.56, 5.69, 39.53], [0.57, 5.69, 37.47], [2.63, 5.0, 37.22], [5.38, 6.36, 48.38], [6.06, 8.42, 48.64], [3.31, 7.05, 46.23], [5.37, 6.37, 46.31], [5.37, 6.37, 44.04], [4.69, 4.31, 44.04], [3.31, 7.05, 41.76], [5.37, 6.37, 41.83], [5.37, 6.36, 39.63], [3.31, 7.05, 39.53], [3.32, 7.05, 37.46], [5.38, 6.36, 37.22]], "relaxed_positions_A": [[4.5, 4.13, 7.61], [2.94, 2.39, 7.36], [6.38, 0.87, 7.97], [4.13, 0.27, 7.69], [6.06, 3.02, 9.06], [2.2, 4.53, 9.93], [2.97, 1.21, 9.65], [4.57, 2.4, 10.93], [0.15, 0.08, 11.1], [2.19, 11.07, 11.4], [3.77, 12.56, 12.38], [4.75, 9.08, 12.72], [0.85, 3.05, 12.51], [6.14, 4.86, 12.54], [2.92, 6.11, 12.9], [0.65, 6.89, 12.98], [0.81, 10.69, 13.36], [2.56, 3.9, 13.97], [2.63, 0.05, 14.3], [0.4, 12.86, 14.4], [4.06, 11.73, 14.78], [2.52, 9.88, 14.85], [5.49, 2.14, 14.89], [6.44, 5.76, 14.89], [1.14, 4.29, 15.91], [3.39, 6.84, 16.17], [5.64, 9.39, 16.43], [0.34, 7.92, 17.45], [1.29, 11.55, 17.46], [4.27, 3.81, 17.49], [2.72, 1.95, 17.57], [6.39, 0.82, 17.94], [4.15, 13.63, 18.04], [4.25, 9.83, 18.39], [5.99, 2.99, 18.99], [6.09, 6.79, 19.34], [3.85, 7.66, 19.44], [0.64, 8.79, 19.81], [5.97, 10.65, 19.89], [2.07, 4.7, 19.92], [3.02, 1.08, 19.93], [4.59, 2.55, 20.95], [6.85, 0.0, 21.21], [2.22, 11.13, 21.47], [3.8, 12.6, 22.48], [4.74, 8.98, 22.49], [0.84, 3.04, 22.53], [6.18, 4.89, 22.6], [2.96, 6.02, 22.97], [0.73, 6.89, 23.08], [0.82, 10.69, 23.42], [2.57, 3.85, 24.02], [2.67, 0.05, 24.37], [0.43, 12.86, 24.47], [4.09, 11.73, 24.84], [2.55, 9.88, 24.92], [5.53, 2.14, 24.95], [6.47, 5.76, 24.96], [1.17, 4.29, 25.98], [3.42, 6.84, 26.24], [5.68, 9.39, 26.5], [0.37, 7.92, 27.52], [1.32, 11.55, 27.52], [4.3, 3.81, 27.56], [2.75, 1.95, 27.63], [6.42, 0.82, 28.01], [4.11, 13.79, 28.44], [4.26, 9.78, 28.45], [6.08, 3.03, 28.98], [6.19, 6.81, 29.44], [3.9, 7.56, 29.47], [0.68, 8.88, 29.85], [6.0, 10.71, 29.87], [2.19, 4.41, 29.8], [3.34, 1.05, 30.64], [4.98, 2.78, 31.15], [6.92, -0.02, 31.35], [2.38, 11.21, 31.47], [3.9, 12.9, 32.39], [4.79, 9.04, 32.31], [0.96, 10.51, 33.37], [3.1, 13.05, 34.71], [0.74, 12.59, 34.62], [4.32, 10.93, 34.83], [2.52, 9.28, 34.79], [6.79, 3.4, 48.53], [0.6, 5.45, 48.78], [4.72, 4.08, 46.38], [6.79, 3.4, 46.46], [6.79, 3.4, 44.19], [6.1, 1.35, 44.19], [4.73, 4.08, 41.91], [6.79, 3.4, 41.97], [6.79, 3.41, 39.75], [4.72, 4.08, 39.68], [4.73, 4.09, 37.59], [6.79, 3.4, 37.38], [1.29, 0.66, 48.53], [1.98, 2.72, 48.78], [6.1, 1.35, 46.38], [1.28, 0.67, 46.46], [1.29, 0.67, 44.19], [0.6, 12.29, 44.19], [6.1, 1.35, 41.91], [1.28, 0.66, 41.97], [1.28, 0.64, 39.72], [6.1, 1.34, 39.67], [6.1, 1.36, 37.59], [1.28, 0.68, 37.41], [4.04, 2.03, 48.53], [4.73, 4.08, 48.78], [1.97, 2.72, 46.38], [4.04, 2.03, 46.46], [4.04, 2.03, 44.19], [3.35, -0.02, 44.19], [1.97, 2.72, 41.91], [4.04, 2.03, 41.97], [4.03, 2.03, 39.74], [1.97, 2.7, 39.67], [1.97, 2.72, 37.59], [4.04, 2.04, 37.4], [6.79, 10.24, 48.53], [0.6, 12.29, 48.78], [4.72, 10.93, 46.38], [6.79, 10.24, 46.46], [6.79, 10.24, 44.19], [6.1, 8.19, 44.19], [4.72, 10.93, 41.92], [6.79, 10.24, 41.97], [6.8, 10.27, 39.71], [4.72, 10.93, 39.69], [4.73, 10.92, 37.5], [6.79, 10.23, 37.37], [2.66, 11.61, 48.53], [3.35, -0.02, 48.78], [0.6, 12.29, 46.38], [2.66, 11.61, 46.46], [2.66, 11.61, 44.19], [1.97, 9.56, 44.19], [0.6, 12.29, 41.92], [2.66, 11.61, 41.97], [2.65, 11.6, 39.7], [0.6, 12.29, 39.67], [0.6, 12.29, 37.45], [2.66, 11.61, 37.46], [5.42, 12.98, 48.53], [6.1, 1.35, 48.78], [3.35, -0.02, 46.38], [5.41, 12.98, 46.46], [5.41, 12.98, 44.19], [4.72, 10.93, 44.19], [3.35, -0.02, 41.91], [5.41, 12.98, 41.97], [5.41, 12.95, 39.72], [3.35, -0.02, 39.68], [3.36, 0.0, 37.53], [5.41, 12.99, 37.4], [1.29, 7.5, 48.53], [1.98, 9.56, 48.78], [6.1, 8.19, 46.38], [1.28, 7.51, 46.46], [1.29, 7.51, 44.19], [0.6, 5.45, 44.19], [6.1, 8.19, 41.91], [1.29, 7.51, 41.97], [1.3, 7.52, 39.74], [6.1, 8.2, 39.67], [6.1, 8.18, 37.59], [1.29, 7.49, 37.43], [4.04, 8.87, 48.53], [4.73, 10.92, 48.78], [1.97, 9.56, 46.38], [4.04, 8.87, 46.46], [4.04, 8.87, 44.19], [3.35, 6.82, 44.19], [1.98, 9.56, 41.92], [4.04, 8.87, 41.97], [4.03, 8.91, 39.73], [1.97, 9.56, 39.68], [1.97, 9.54, 37.48], [4.05, 8.85, 37.45], [2.66, 4.77, 48.53], [3.35, 6.82, 48.78], [0.6, 5.45, 46.38], [2.66, 4.77, 46.46], [2.66, 4.77, 44.19], [1.97, 2.72, 44.19], [0.6, 5.45, 41.91], [2.66, 4.77, 41.98], [2.66, 4.77, 39.75], [0.6, 5.46, 39.68], [0.6, 5.45, 37.6], [2.66, 4.77, 37.39], [5.42, 6.13, 48.53], [6.1, 8.19, 48.78], [3.35, 6.82, 46.38], [5.41, 6.14, 46.46], [5.41, 6.14, 44.19], [4.72, 4.09, 44.19], [3.35, 6.82, 41.91], [5.41, 6.14, 41.97], [5.41, 6.13, 39.75], [3.35, 6.83, 39.68], [3.36, 6.81, 37.6], [5.42, 6.14, 37.38]], "largest_force_eV_per_A": 0.062}, "notes_on_the_results": {"known_limit": "Against measurements of liquid metals on crystals with a gap, this method's works of separation did worse than predicting no change. They are those of ideal, clean faces, and can be many times the measured ones, above all on diamond, SiC and nitrides. ", "warnings": ["The slab of Ba₃As₁₄ carries a field, by which its levels are put 0.25 eV higher at the interface than in its middle. The values are less sure for that.", "Alone, the slab of Ba₃As₁₄ has states deep in its gap, as a face that isn't fully reconstructed does. Its bare levels, the dipole and the work may therefore be far from a real surface's, and so may the line-up where the crystals hardly bond."]}, "run_times": ["structure search with the learned potential PET-MAD and D3 (205 atoms): 288 s on 16 vCPUs (AMD EPYC).", "r²SCAN+rVV10 potentials and edges of a bulk crystal in our DFT code (34 atoms): 16 s on 16 vCPUs (AMD EPYC).", "HSE06 band edges of a bulk crystal in our DFT code (34 atoms): 66 s on 60 vCPUs (Intel Xeon).", "r²SCAN+rVV10 relaxation of a slab in our DFT code, 3 runs (85 to 205 atoms): 134 to 2,310 s each on 16 vCPUs (AMD EPYC).", "r²SCAN+rVV10 single point of a slab in our DFT code (205 atoms): 275 s on 60 vCPUs (AMD EPYC).", "r²SCAN+rVV10 single point of a slab in our DFT code, 2 runs (85 to 120 atoms): 105 to 173 s each on 16 vCPUs (AMD EPYC)."]}